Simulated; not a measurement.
{"material": "P6₃/mmc Hf(10-10) on R-3 Ba₂BiSbO₆(10-11)", "family": "metals on semiconductors and insulators", "design": {"substrate": "Ba2BiSbO6", "film": "Hf", "fit": 1}, "method": "One abrupt interface between two stoichiometric slabs in vacuum, at 0 K, with the film strained to the substrate. Indices are on the axes of each space group's standard setting. Each crystal was relaxed beforehand in r²SCAN+rVV10 in VASP. The learned potential PET-MAD ranked its faces and endings, and with D3 chose the arrangement, and but for magnetic metals and some other magnets set the film's thinning and inner displacements and each slab's far face, which DFT holds as they are. r²SCAN+rVV10 in our DFT code (PAW, 480 eV, dipole correction) relaxed up to 6 Å on each side of the interface, and the same atoms of each slab alone, for up to three pairs of endings. The values are those of the pair with the highest work of separation less the cost of its two cuts, which is the potential's less what the bare slabs gain in DFT. Band edges are those of the unstrained bulk crystals in HSE06, plus any spin–orbit shift, lined up by the atoms' potentials in each slab's middle, and followed to the interface along any field there. The spin–orbit shifts of Ba₂BiSbO₆ are HSE06's own, on that build. They're how far the whole zone's edges move, against the mean potential, when the coupling is turned on.", "check_against_measurements": {"summary": "The barriers were compared with published measurements on 249 pairs, whatever face was measured and with a pair's two barriers related by its measured gap, and were 0.45 eV off for electrons and 0.53 for holes (root mean square), with the largest misses on wide gaps. Their differences between two substrates under one metal beat predicting none, though for electrons only narrowly without the gaps of over 5 eV, but those between two metals on one substrate didn't: they were 0.44 eV off against 0.38, though 70% of those measured at 0.2 eV or more had the right sign. The works were compared with those of 62 pairs, mostly from liquid drops on ceramics or glass and then raised by 28% (the median by which the solid metals' calculated surface energies exceed their liquids' measured surface tensions), and were 0.76 J/m² too high on average, most of all on nitrides, SiC and diamond, and their differences were worse than predicting none (1.04 against 0.54 J/m²). The dipole is unchecked. Where two metals' barriers were calculated to differ by 0.65 eV or more, the measured difference was typically a third of that, so a ranking of metals is the calculation's, and may not hold in real contacts. The 25 electron barriers that were calculated at 0.6 eV or less, with 1.5 eV or more for holes, were 0.5 eV too low on average. About a fifth of the library was added after this comparison: most of its magnets, ordered alloys and semimetals, every crystal of over 24 atoms, and those with Pr, Nd or a noble gas. Eleven electron barriers with those metals, seven of them Cr's, were then 0.77 eV off, or 0.43 without Cr on BN, which was 2.2 eV too low. Three more were stopped unfinished.", "properties": {"electron barrier": {"bar": "missed, with an error in a change of substrate of 0.63 eV, against a bar of 0.40 and 1.31 for predicting no change", "least_change_taken_as_resolved": "0.65 eV"}, "hole barrier": {"bar": "missed, with an error in a change of substrate of 0.80 eV, against a bar of 0.40 and 1.71 for predicting no change", "least_change_taken_as_resolved": "0.8 eV"}}, "failed": {"a barrier's change between two metals on one substrate": "an error of 0.44 eV, against a bar of 0.40 and 0.38 for predicting no change", "work of separation": "an error in a change of 1.04 J/m², against a bar of 0.45 and 0.54 for predicting no change"}}, "known_limit": "Against measurements of liquid metals on crystals with a gap, this method's works of separation did worse than predicting no change. They are those of ideal, clean faces, and can be many times the measured ones, above all on diamond, SiC and nitrides.", "warnings": ["Nothing tests how far the two crystals would react in time, or whether this interface could be grown. Other faces, endings or oxygen contents can give very different values."], "caution": "Some of these results are doubtful; see the notes after them.", "substrate": {"formula": "Ba2BiSbO6", "space_group": "R-3", "lattice_lengths_A": [6.066, 6.066, 14.669], "face": "(10-11)", "cells_in_the_ending": 2, "outer_planes_before_relaxing": "Bi, Ba₂O₄ at 1.2 Å, O₂ at 1.6 Å, Sb₂ at 2.5 Å", "on_the_relaxed_bare_face": "each element's outermost atom lies at a depth of 0.0 Å for Bi, 0.7 Å for O, 1.0 Å for Ba and 2.2 Å for Sb", "hse06_gap_eV": 2.59, "r2scan_rvv10_gap_without_spin_orbit_coupling_eV": 2.34, "spin_orbit_coupling_included": true, "bare_ionisation_energy_eV": 3.92, "bare_electron_affinity_eV": 1.33}, "film": {"formula": "Hf", "space_group": "P6_3/mmc", "lattice_lengths_A": [3.183, 3.183, 5.022], "face": "(10-10)", "cells_in_the_ending": 1, "outer_planes_before_relaxing": "Hf, Hf at 0.9 Å, Hf at 2.8 Å", "note": "The lattice lengths are the unstrained crystal's, and the bare levels the strained film's.", "bare_work_function_eV": 4.0}, "fit": "4 cells of Hf(10-10) on 2 of Ba₂BiSbO₆(10-11), with [1-213] along [1-10-1], in 63.0 Å² and 120 atoms; the film is strained by +3.4% and −4.7% in the plane and +1.0% along its normal", "values": {"electron_barrier_eV": 0.14, "hole_barrier_eV": 2.45, "work_of_separation_J_per_m2": 3.46, "shortest_distance_across_A": 1.95, "interface_dipole_eV": 2.54}, "standard_errors": {}, "definitions": {"electron_barrier_eV": "The substrate's conduction edge less the Fermi level.", "hole_barrier_eV": "The Fermi level less the substrate's valence edge.", "work_of_separation_J_per_m2": "The energy to part the interface into two relaxed slabs, with the film still strained.", "shortest_distance_across_A": "The shortest distance between an atom of the substrate and one of the film.", "interface_dipole_eV": "How far joining raises the film's levels against the substrate's, from where a common vacuum level puts them."}, "search": ["the learned potential PET-MAD, with D3's dispersion, relaxed 32 placings, and has a work of separation of 3.62 J/m² for this one", "Ba₂BiSbO₆(10-11) is made neutral by a partly filled outer plane, and ends, before relaxing and in 2 cells of its face, in Bi, Ba₂O₄ at 1.2 Å, O₂ at 1.6 Å, Sb₂ at 2.5 Å", "Hf ends, before relaxing and in one cell of its face, in Hf, Hf at 0.9 Å, Hf at 2.8 Å"], "other_endings": [], "bonding": "shortest distance across 1.95 Å (Hf–O, the film's atom first); contacts within 1.17 times their covalent radii and 0.7 Å of both atoms' shortest: Hf–O 11.1 per nm² at 1.95–2.04 Å, Hf–Bi 3.2 per nm² at 2.73–2.99 Å, Hf–Ba 1.6 per nm² at 3.93 Å", "structure": {"cell_A": [[6.014, 0.0, 0.0], [-0.103, 10.476, 0.0], [0.0, 0.0, 46.08]], "symbols": "Bi O O Ba Ba O O O O Sb Sb O O O O Ba Ba O O Bi Bi O O Ba Ba O O O O Sb Sb O O O O Ba Ba O O Bi Bi O O Ba Ba O O O O Sb Sb O O O O Ba Ba O O Bi Bi O O Ba Ba O O O O Sb Sb O O O O Ba Ba O O Bi Hf Hf Hf Hf Hf Hf Hf Hf Hf Hf Hf Hf Hf Hf Hf Hf Hf Hf Hf Hf Hf Hf Hf Hf Hf Hf Hf Hf Hf Hf Hf Hf Hf Hf Hf Hf Hf Hf Hf Hf", "substrate_atoms": 80, "positions_from_the_learned_potential_A": [[5.88, 6.92, 6.56], [5.77, 5.0, 7.27], [2.93, 10.01, 7.4], [2.81, 4.64, 7.57], [5.66, 0.25, 7.6], [4.38, 2.53, 7.84], [1.58, 7.28, 7.68], [1.23, 2.55, 7.82], [4.52, 7.66, 7.92], [5.82, 3.44, 8.77], [2.8, 8.64, 8.72], [4.43, 4.51, 9.74], [1.17, 9.49, 9.55], [1.17, 4.5, 9.79], [4.04, 9.7, 9.93], [2.78, 1.59, 9.82], [5.88, 6.92, 10.12], [5.83, 2.01, 10.18], [2.82, 7.25, 10.13], [2.87, 5.17, 11.25], [5.78, 10.43, 11.24], [2.9, 3.14, 12.35], [5.86, 8.38, 12.35], [5.88, 3.43, 12.49], [2.82, 8.67, 12.49], [1.65, 0.63, 12.6], [4.6, 5.87, 12.6], [4.45, 0.82, 12.82], [1.39, 6.06, 12.82], [2.9, 1.7, 13.73], [5.86, 6.93, 13.73], [1.36, 2.57, 14.64], [4.31, 7.81, 14.64], [4.16, 2.76, 14.85], [1.1, 8.0, 14.85], [5.84, 10.44, 14.96], [2.89, 5.2, 14.96], [2.91, 0.25, 15.1], [5.86, 5.49, 15.1], [5.91, 3.45, 16.2], [2.85, 8.69, 16.2], [5.96, 1.42, 17.29], [2.9, 6.65, 17.29], [2.92, 1.71, 17.44], [5.88, 6.94, 17.44], [4.6, 9.38, 17.54], [1.65, 4.14, 17.54], [1.39, 9.57, 17.76], [4.45, 4.33, 17.76], [5.86, 10.45, 18.67], [2.9, 5.21, 18.67], [4.42, 0.85, 19.58], [1.36, 6.08, 19.58], [1.21, 1.04, 19.8], [4.16, 6.28, 19.8], [2.89, 8.71, 19.9], [5.95, 3.47, 19.9], [5.86, 9.0, 20.05], [2.91, 3.76, 20.05], [2.88, 1.7, 21.1], [5.9, 6.93, 21.07], [2.79, 10.25, 22.25], [5.82, 4.93, 22.36], [5.89, 10.32, 22.42], [3.0, 5.24, 22.44], [1.55, 7.79, 22.63], [4.21, 2.71, 22.9], [4.37, 7.74, 22.64], [0.94, 2.23, 22.49], [2.96, 8.68, 23.73], [5.87, 3.4, 23.68], [0.79, 9.63, 25.07], [4.96, 4.59, 25.08], [2.98, 9.2, 26.92], [1.61, 4.08, 24.28], [0.0, 6.97, 24.64], [2.78, 1.45, 24.63], [2.79, 6.99, 25.11], [5.79, 1.97, 25.16], [1.98, 4.15, 26.45], [2.76, 2.0, 39.52], [1.19, 9.86, 38.56], [3.54, 0.7, 36.85], [1.96, 8.55, 35.8], [2.77, 2.0, 34.05], [1.2, 9.86, 33.03], [3.53, 0.68, 31.21], [1.96, 8.5, 30.26], [2.82, 2.1, 28.54], [1.0, 9.72, 27.0], [1.23, 4.62, 39.52], [5.78, 2.0, 38.56], [2.01, 3.31, 36.85], [0.53, 0.69, 35.8], [1.25, 4.62, 34.05], [5.78, 2.0, 33.03], [2.01, 3.29, 31.29], [0.57, 0.66, 30.04], [1.11, 4.76, 28.93], [5.81, 1.98, 27.17], [5.72, 7.24, 39.52], [4.25, 4.62, 38.56], [0.48, 5.93, 36.85], [5.01, 3.31, 35.8], [5.73, 7.24, 34.05], [4.25, 4.62, 33.03], [0.46, 5.94, 31.41], [4.99, 3.27, 30.18], [5.8, 7.32, 28.55], [4.71, 4.68, 27.1], [4.19, 9.86, 39.52], [2.72, 7.24, 38.56], [4.96, 8.55, 36.85], [3.48, 5.93, 35.8], [4.2, 9.86, 34.05], [2.72, 7.24, 33.03], [4.95, 8.56, 31.24], [3.57, 5.94, 30.06], [4.18, 9.93, 28.35], [2.78, 7.15, 27.09]], "relaxed_positions_A": [[5.88, 6.92, 6.56], [5.77, 5.0, 7.27], [2.93, 10.01, 7.4], [2.81, 4.64, 7.57], [5.66, 0.25, 7.6], [4.38, 2.53, 7.84], [1.58, 7.28, 7.68], [1.23, 2.55, 7.82], [4.52, 7.66, 7.92], [5.82, 3.44, 8.77], [2.8, 8.64, 8.72], [4.43, 4.51, 9.74], [1.17, 9.49, 9.55], [1.17, 4.5, 9.79], [4.04, 9.7, 9.93], [2.78, 1.59, 9.82], [5.88, 6.92, 10.12], [5.83, 2.01, 10.18], [2.82, 7.25, 10.13], [2.87, 5.17, 11.25], [5.78, 10.43, 11.24], [2.9, 3.14, 12.35], [5.86, 8.38, 12.35], [5.88, 3.43, 12.49], [2.82, 8.67, 12.49], [1.65, 0.63, 12.6], [4.6, 5.87, 12.6], [4.45, 0.82, 12.82], [1.39, 6.06, 12.82], [2.9, 1.7, 13.73], [5.86, 6.93, 13.73], [1.36, 2.57, 14.64], [4.31, 7.81, 14.64], [4.16, 2.76, 14.85], [1.1, 8.0, 14.85], [5.84, 10.44, 14.96], [2.89, 5.2, 14.96], [2.91, 0.25, 15.1], [5.86, 5.49, 15.1], [5.91, 3.45, 16.2], [2.85, 8.69, 16.2], [5.96, 1.42, 17.29], [2.9, 6.65, 17.29], [2.92, 1.71, 17.44], [5.88, 6.94, 17.44], [4.6, 9.38, 17.54], [1.65, 4.14, 17.54], [1.39, 9.57, 17.76], [4.45, 4.33, 17.76], [5.86, 10.45, 18.67], [2.9, 5.21, 18.67], [4.42, 0.85, 19.58], [1.36, 6.08, 19.58], [1.21, 1.04, 19.8], [4.16, 6.28, 19.8], [2.89, 8.71, 19.9], [5.95, 3.47, 19.9], [5.86, 9.0, 20.05], [2.91, 3.76, 20.05], [2.86, 1.7, 21.14], [5.9, 6.92, 21.1], [2.78, 10.26, 22.22], [5.89, 4.92, 22.33], [5.87, 10.32, 22.46], [3.0, 5.22, 22.48], [1.53, 7.82, 22.61], [4.26, 2.7, 22.87], [4.34, 7.73, 22.6], [0.95, 2.21, 22.42], [2.94, 8.66, 23.72], [5.92, 3.39, 23.66], [0.83, 9.59, 25.02], [5.04, 4.59, 25.01], [2.93, 9.09, 26.95], [1.67, 3.97, 24.25], [-0.02, 6.98, 24.64], [2.84, 1.41, 24.65], [2.75, 6.99, 25.02], [5.81, 1.95, 25.13], [2.13, 4.12, 26.43], [2.73, 1.97, 39.44], [1.16, 9.83, 38.48], [3.5, 0.67, 36.77], [1.92, 8.52, 35.72], [2.74, 1.98, 33.97], [1.16, 9.83, 32.94], [3.49, 0.67, 31.15], [1.9, 8.46, 30.23], [2.8, 2.05, 28.48], [0.99, 9.71, 26.96], [1.2, 4.59, 39.44], [5.75, 1.97, 38.48], [1.98, 3.29, 36.77], [0.5, 0.66, 35.72], [1.21, 4.6, 33.97], [5.75, 1.97, 32.94], [1.95, 3.27, 31.22], [0.54, 0.63, 29.97], [1.09, 4.75, 28.87], [5.77, 1.96, 27.15], [5.69, 7.21, 39.44], [4.22, 4.59, 38.48], [0.45, 5.91, 36.77], [4.98, 3.28, 35.72], [5.7, 7.22, 33.97], [4.22, 4.59, 32.94], [0.41, 5.91, 31.33], [4.96, 3.25, 30.1], [5.74, 7.28, 28.55], [4.82, 4.72, 27.04], [4.16, 9.83, 39.44], [2.69, 7.21, 38.48], [4.93, 8.53, 36.77], [3.45, 5.9, 35.72], [4.17, 9.84, 33.97], [2.69, 7.21, 32.94], [4.91, 8.56, 31.18], [3.49, 5.9, 30.08], [4.17, 9.91, 28.29], [2.79, 7.06, 27.03]], "largest_force_eV_per_A": 0.067}, "notes_on_the_results": {"warnings": ["Ba₂BiSbO₆'s bare levels, and so the dipole, are those of its partly filled plane, and may be far from a real surface's. So may the line-up, where the crystals hardly bond.", "The joined cell has rearranged, moving an atom of O in Ba₂BiSbO₆ by 2.6 Å, and another search could end elsewhere.", "The crystals have begun to react or mix, and the values include that. These atoms have lost at least half of their shortest bonds to their own crystal, and are bonded to the other: 2 O of Ba₂BiSbO₆ (from Sb to Hf) and 1 Bi of Ba₂BiSbO₆ (from O to Hf).", "The comparison with measurements had no search of the whole zone, and took every spin–orbit shift from r²SCAN, so it doesn't test how the edges of Ba₂BiSbO₆ are found here."]}, "run_times": ["structure search with the learned potential PET-MAD and D3 (120 atoms): 389 s on 16 vCPUs (AMD EPYC).", "r²SCAN+rVV10 potentials and edges of a bulk crystal in our DFT code (10 atoms): 5 s on 16 vCPUs (AMD EPYC).", "HSE06 band edges of a bulk crystal in our DFT code (10 atoms): 11 s on 16 vCPUs (Intel Xeon).", "r²SCAN+rVV10 relaxation of a slab in our DFT code, 3 runs (40 to 120 atoms): 46 to 718 s each on 16 vCPUs (AMD EPYC).", "r²SCAN+rVV10 single point of a slab in our DFT code, 3 runs (40 to 120 atoms): 90 to 497 s each on 16 vCPUs (AMD EPYC, Intel Xeon).", "HSE06 band edges of Ba₂BiSbO₆, at listed points and over the zone, in our DFT code (10 atoms): 13 s on 16 vCPUs (AMD EPYC).", "HSE06 band edges of Ba₂BiSbO₆ over the zone, without and with spin–orbit coupling, each started from r²SCAN, in our DFT code (10 atoms): 150 s on 16 vCPUs (Intel Xeon)."]}